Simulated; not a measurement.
{"formula": "Y16Ru5In14", "space_group": "P2/m", "property": "magnetic ground state among collinear orders", "method": {"name": "r²SCAN", "program": "dft", "known_error": "On metals with no moment on V to Ni or in an f shell in our tests, it told rightly whether a magnet has a net moment or is an antiferromagnet in 4 of 7, gave moments to 7 of 18 that have no magnetic order, and made weak magnets' moments several times too large. Its competing phases and elements may have used any of our builds. Put on one zero, their energies agreed within 0.13 meV per atom in nine of ten, but about one magnetic run in fifty ended in another state."}, "notes": ["The moments are spins alone, and a site's is that within a sphere whose radius is about 0.4 of its atom's shortest bond.", "A label such as Ru1 counts that element's sites, in the structure's order.", "The polarisation is averaged over about 0.1 eV."], "caution": "Some of these results are doubtful; see the notes after them.", "values": {"magnetic_order": "ferromagnetic", "kind_of_order_is_decided_in_this_method": false, "net_moment_μB_per_formula_unit": 0.12, "magnetisation_T": 0.002, "site_moments_μB": {"Ru1": 0.15}, "spin_polarisation_at_fermi_level_percent": 0, "list_of_orders": [{"order": "parallel spins", "energy_meV_per_magnetic_atom": 0}, {"order": "spins opposed in all of the Ru1–Ru1 pairs at 13.05 Å", "energy_meV_per_magnetic_atom": 0.4}, {"order": "no moments", "energy_meV_per_magnetic_atom": 0.5}]}, "structure": {"cell": {"a": 13.048, "b": 3.578, "c": 19.187, "beta": 105.45}, "sites": [["Y", "2m", 0.0207, 0, 0.1293], ["Y", "2m", 0.0475, 0, 0.4192], ["Y", "2m", 0.1858, 0, 0.0155], ["Y", "2m", 0.218, 0, 0.7241], ["Y", "2m", 0.2283, 0, 0.3043], ["Y", "2m", 0.3503, 0, 0.5105], ["Y", "2m", 0.3895, 0, 0.9207], ["Y", "2m", 0.4651, 0, 0.2258], ["Ru", "1b", 0, 0.5, 0], ["Ru", "2n", 0.2135, 0.5, 0.4141], ["Ru", "2n", 0.3799, 0.5, 0.8062], ["In", "2n", 0.0109, 0.5, 0.2746], ["In", "2n", 0.161, 0.5, 0.5566], ["In", "2n", 0.1848, 0.5, 0.8607], ["In", "2n", 0.2406, 0.5, 0.1623], ["In", "2n", 0.373, 0.5, 0.6584], ["In", "2n", 0.4071, 0.5, 0.0767], ["In", "2n", 0.4289, 0.5, 0.3894]], "relaxed_in": "r²SCAN", "starting_structure": "a guess, made by putting other elements into another crystal's structure, and relaxing or resizing it with learned potentials"}, "ground_state": {"method": "r²SCAN", "program": "dft", "energy_above_hull_meV_per_atom": 0}, "notes_on_the_results": {"notes": ["By their coarse meshes of k-points, the list's energies can be several meV off.", "The magnetic order is undecided, since the lowest states are too close to rank with confidence. The values are for one of them. DFT often gives a metal weak moments that the real one lacks, so this one's may not be real.", "This is the lowest state found from 11 collinear starts. The list's distances and energies, per magnetic atom, are from rougher runs with fewer k-points, on the structure relaxed from parallel spins. With the full k-points, and relaxed only where that promised a gain, the best other state lies within 0.1 meV per magnetic atom of it. The atoms that count as magnetic here are 1/5 of the Ru."]}}